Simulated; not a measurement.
{"formula": "EuAlTaO5", "space_group": "C2/c", "property": "effective masses", "method": {"name": "r²SCAN without spin–orbit coupling or phonons, as the bare bands' conductivity masses, averaged over each edge's carriers at 300 K", "program": "The DFT code and BoltzTraP2 26.3.1", "known_error": "We have no test on magnets or on bands as narrow as its holes', whose masses depend strongly on the functional, and whose real carriers often hop as small polarons."}, "notes": ["A carrier's mass is the harmonic mean over directions.", "The distance to the next band is the least at one k-point, among the states within 0.1 eV of the edge.", "A density-of-states mass is that of one band with both spins which would hold as many carriers.", "The moments are held in their order, which a real crystal may have lost at 300 K. Another order, even of nearly the same energy, can halve or double a heavy mass.", "Values are capped at 50 mₑ. A heavier mass is only rough, and the interpolation's noise can make it far too light.", "r²SCAN puts europium's filled 4f states too high, so the holes here may be theirs where a real crystal's aren't.", "Coordinates of k are in the reciprocal axes of the conventional cell.", "The remaining notes are on the crystal's structure and ground state.", "r²SCAN can make the volume of a compound of divalent Eu 5% too small.", "r²SCAN puts europium's filled 4f states too high, so the real gap may be much wider than r²SCAN's.", "The ground state's two gaps alone don't show whether spin–orbit coupling has inverted the bands.", "With spin–orbit coupling a gap in r²SCAN is usually too narrow, unless the bands are inverted, so it needn't be nearer the real one than the gap without.", "r²SCAN can choose the wrong magnetic order, or give one to a crystal that really has none."], "caution": "Some of these results are doubtful; see the notes after them.", "values": {"electron_mass_mₑ": 1.2, "electron_masses_by_direction_mₑ": {"at 9° from c": 0.53, "at 9° from the normal to the bc plane": 2.9, "along b": 3.5}, "electron_density_of_states_mass_mₑ": 1.0, "effective_density_of_conduction_states_at_300_K_per_cm3": 2.6e+19, "conduction_bottom_at": "Γ", "distance_to_the_next_conduction_band_of_its_spin_eV": 0.13, "distance_to_the_conduction_bottom_of_the_other_spin_eV": 0.11, "hole_mass_mₑ": "over 50", "hole_masses_by_direction_mₑ": {"at 16° from the normal to the bc plane": "over 50", "along b": "over 50", "at 16° from c": "over 50"}, "hole_density_of_states_mass_mₑ": 47, "effective_density_of_valence_states_at_300_K_per_cm3": 8.2e+21, "valence_top_at": "zone-boundary point k = (0, 1, 0)", "distance_to_the_next_valence_band_of_its_spin_eV": 0.0, "distance_to_the_valence_top_of_the_other_spin_eV": "over 3"}, "structure": {"cell": {"a": 6.864, "b": 9.09, "c": 7.434, "beta": 114.54}, "sites": [["Eu", "4e", 0, 0.3307, 0.25], ["Al", "4e", 0, 0.6848, 0.25], ["Ta", "4a", 0, 0, 0], ["O", "4e", 0, 0.0648, 0.25], ["O", "8f", 0.0944, 0.2051, 0.6064], ["O", "8f", 0.1961, 0.4378, 0.9069]], "relaxed_in": "r²SCAN", "starting_structure": "a guess, made by putting other elements into another crystal's structure, and relaxing or resizing it with learned potentials"}, "ground_state": {"method": "r²SCAN", "program": "dft", "energy_above_hull_meV_per_atom": 11, "magnetic_order": "ferromagnetic", "kind_of_order_is_decided_in_this_method": false}, "notes_on_the_results": {"notes": ["Spin–orbit coupling, which is left out, takes much of r²SCAN's gap, so the real masses may be far from these, and even several times lighter.", "The valence band comes within 0.02 eV of its top at Γ too.", "Holes, whose edge lies at the zone-boundary point k = (0, 1, 0): 91 mₑ at 16° from the normal to the bc plane, 410 along b and 450 at 16° from c, with a harmonic mean of 190. Their band comes within 0.02 eV of that edge at Γ, where the gap counts as direct. Their density-of-states mass, that of one band with both spins which would hold as many carriers as all their valleys do, is 47.4 mₑ. At the edge's own wavevector, the next band of its spin lies 0.02 eV lower. Among the states within 0.1 eV of the edge, that vertical distance falls to zero. The other spin's edge lies about 4.18 eV lower.", "The gap of these bands, 0.29 eV, is well under HSE06's, 1.73, so their edges may be other states than the real ones, or have other shapes.", "A check of the slopes at some points suggests that the interpolation makes the holes about 8% too heavy.", "The remaining notes are on the crystal's structure and ground state.", "The magnetic order is undecided, since the lowest states are too close to rank with confidence.", "The gap depends on the order: in r²SCAN and on the same k-points, another state, with opposed spins and no net moment, has a gap that is 0.07 eV wider."]}, "run_times": {"this_property": ["r²SCAN single point with band energies, 5 runs (16 atoms, 175 k-points, spin-polarised): from 14 s (bands at 88 k-points) to 28 s (bands at 320 k-points) on 16 vCPUs (AMD EPYC), summing to 1.9 min.", "BoltzTraP2, band interpolation and Boltzmann transport (16 atoms, 18 bands, 603 irreducible k-points): 11 s on 4 vCPUs (AMD EPYC).", "Together these used 32 vCPU-minutes."]}}